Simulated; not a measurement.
{"material": "amorphous Si₆₄La₃₆ oxide", "family": "silicate, aluminate and oxynitride glasses", "design": {"Al": 0, "Mg": 0, "Sr": 0, "La": 36, "Y": 0, "Sc": 0, "Ta": 0, "Ti": 0, "nitrogen": 0}, "nominal_atomic_percent": {"Si": 22.7, "La": 12.77, "O": 64.54}, "method": "One small cell of this glass, which a learned potential quenched from the melt. r²SCAN in the DFT code relaxed the atoms without spin, in a cell whose volume the potential had set, and HSE06 was run on the result. A gap lies between a cell's highest filled and lowest empty levels at Γ, so tail and defect states count. The formation energy is from the elements' crystals and O₂ and N₂ molecules, with no correction. The quench is many orders of magnitude faster than any real melt's, and the glass has no hydrogen or pores, so a deposited film may be denser or lighter. This composition may crystallise or unmix when it is really melted.", "check_against_measurements": "None of these values has been checked against measurements.", "atoms_in_the_cell": {"La": 10, "O": 51, "Si": 18}, "shows_crystalline_order": false, "formation_energy_ev_per_atom": -3.225, "r2scan_gap_ev": 4.817, "hse06_gap_ev": 6.052, "relaxation": {"converged": true, "steps": 7, "energy_change_ev": -0.091, "largest_force_left_ev_per_angstrom": 0.02}, "structure_from_the_learned_potential": {"cubic_cell_side_angstrom": 10.556, "positions_angstrom": {"La": [[0.177, 3.626, 0.97], [4.025, 8.794, 1.706], [5.359, 4.276, 8.282], [8.634, 4.604, 4.098], [6.061, 1.309, 4.1], [1.88, 10.53, 4.502], [3.637, 0.75, 9.068], [10.416, 0.118, 8.242], [7.711, 9.545, 0.948], [3.76, 4.101, 1.416]], "O": [[8.046, 0.655, 2.768], [0.246, 8.339, 4.688], [5.414, 0.108, 7.847], [1.585, 6.012, 4.72], [3.914, 5.016, 4.052], [6.442, 4.725, 3.71], [2.203, 7.01, 8.612], [7.467, 2.621, 5.432], [8.888, 4.183, 6.975], [1.129, 7.247, 2.382], [5.975, 9.367, 3.007], [1.834, 4.068, 2.887], [1.418, 0.064, 10.039], [0.307, 6.858, 10.512], [9.299, 8.592, 6.822], [9.721, 5.536, 1.989], [5.886, 4.966, 0.019], [2.067, 2.195, 0.785], [7.349, 2.538, 8.19], [5.631, 7.111, 4.4], [2.305, 10.443, 2.075], [4.74, 6.636, 9.132], [8.431, 6.525, 8.312], [10.436, 0.857, 1.533], [5.756, 9.535, 5.497], [3.623, 8.917, 9.874], [5.488, 5.151, 6.209], [6.735, 8.302, 7.549], [8.67, 4.259, 9.606], [5.361, 2.335, 2.124], [7.301, 2.167, 0.252], [2.743, 8.404, 4.007], [9.196, 6.374, 5.341], [4.114, 6.482, 1.18], [1.976, 1.067, 6.817], [2.004, 4.853, 10.335], [9.382, 1.49, 6.868], [4.763, 2.551, 10.135], [9.629, 1.886, 9.65], [10.389, 0.666, 4.156], [3.772, 1.549, 4.987], [9.305, 8.187, 1.665], [3.817, 2.751, 7.493], [9.524, 2.846, 2.852], [6.253, 7.755, 0.524], [5.48, 0.209, 0.53], [0.247, 5.314, 8.415], [8.668, 9.168, 9.206], [7.997, 8.55, 4.517], [4.09, 8.44, 7.318], [2.161, 3.557, 5.541]], "Si": [[10.311, 6.973, 1.506], [9.553, 1.216, 2.916], [1.453, 7.443, 3.96], [2.338, 4.618, 4.314], [5.396, 5.487, 4.65], [9.219, 5.117, 8.286], [5.385, 6.477, 0.137], [8.239, 2.65, 9.595], [6.373, 8.533, 4.331], [3.626, 7.784, 8.75], [1.43, 0.706, 0.979], [5.511, 9.266, 7.105], [1.265, 6.015, 9.503], [2.954, 2.275, 6.221], [5.745, 1.797, 0.644], [8.297, 2.627, 6.793], [8.262, 8.13, 8.045], [9.308, 7.949, 5.29]]}}, "structure_relaxed_by_dft": {"cubic_cell_side_angstrom": 10.556, "positions_angstrom": {"La": [[0.195, 3.601, 0.984], [4.006, 8.756, 1.712], [5.341, 4.303, 8.268], [8.574, 4.638, 4.027], [6.085, 1.314, 4.117], [1.923, 10.515, 4.493], [3.658, 0.761, 9.104], [10.412, 0.154, 8.233], [7.723, 9.539, 0.946], [3.792, 4.117, 1.453]], "O": [[8.078, 0.636, 2.802], [0.228, 8.344, 4.664], [5.415, 0.1, 7.83], [1.504, 5.989, 4.711], [3.866, 5.079, 4.046], [6.359, 4.691, 3.668], [2.21, 7.011, 8.624], [7.42, 2.683, 5.455], [8.904, 4.186, 6.999], [1.131, 7.24, 2.374], [5.958, 9.401, 3.013], [1.846, 4.031, 2.903], [1.398, 0.063, 10.019], [0.299, 6.821, 10.515], [9.298, 8.589, 6.802], [9.734, 5.516, 2.009], [5.894, 4.962, 0.028], [2.083, 2.173, 0.774], [7.332, 2.575, 8.198], [5.665, 7.108, 4.351], [2.306, 10.424, 2.056], [4.748, 6.63, 9.137], [8.466, 6.538, 8.323], [10.431, 0.865, 1.51], [5.737, 9.518, 5.504], [3.614, 8.914, 9.883], [5.459, 5.185, 6.196], [6.743, 8.292, 7.563], [8.679, 4.27, 9.626], [5.382, 2.316, 2.138], [7.308, 2.17, 0.263], [2.745, 8.352, 4.021], [9.146, 6.383, 5.298], [4.137, 6.484, 1.185], [1.984, 1.058, 6.827], [2.058, 4.861, 10.344], [9.336, 1.486, 6.84], [4.767, 2.584, 10.158], [9.606, 1.884, 9.638], [10.46, 0.69, 4.14], [3.792, 1.557, 5.004], [9.292, 8.152, 1.666], [3.828, 2.743, 7.509], [9.523, 2.842, 2.857], [6.255, 7.776, 0.506], [5.47, 0.221, 0.49], [0.275, 5.281, 8.442], [8.69, 9.17, 9.202], [7.99, 8.578, 4.502], [4.096, 8.426, 7.33], [2.18, 3.559, 5.56]], "Si": [[10.311, 6.951, 1.508], [9.581, 1.216, 2.919], [1.433, 7.424, 3.955], [2.309, 4.619, 4.328], [5.362, 5.501, 4.631], [9.239, 5.119, 8.304], [5.404, 6.476, 0.139], [8.226, 2.671, 9.593], [6.371, 8.548, 4.323], [3.638, 7.779, 8.763], [1.43, 0.691, 0.963], [5.513, 9.255, 7.114], [1.29, 6.004, 9.516], [2.961, 2.267, 6.237], [5.746, 1.801, 0.648], [8.28, 2.651, 6.801], [8.279, 8.139, 8.044], [9.292, 7.946, 5.271]]}}, "run_times": ["a learned potential's quench at 7 K/ps in LAMMPS, 4 melts to a run, 4 runs (398 to 403 atoms): 2,760 to 3,183 s each on 4 vCPUs (AMD EPYC, Intel Xeon).", "a learned potential's quench of 6 small cells in LAMMPS (79 atoms): 180 s on 4 vCPUs (Intel Xeon).", "r²SCAN relaxation, 6 runs (79 atoms): 43 to 125 s each on 16 vCPUs (AMD EPYC, Intel Xeon).", "r²SCAN single point, 6 runs (79 atoms): 5 to 10 s each on 16 vCPUs (AMD EPYC, Intel Xeon).", "HSE06 single point, 6 runs (79 atoms): 12 to 37 s each on 16 vCPUs (AMD EPYC, Intel Xeon)."]}